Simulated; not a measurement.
{"series": "Defects on a site of Hf in polar Hf0.5Zr0.5O2 with its cations ordered, at the charge -2", "what_changes": "the guest", "about": "These values are gathered from the members' own records, and the series may have further members that aren't given here. A pair of members is compared in the methods that have both. The methods disagree on it if two put it in opposite orders, each by more than any stated margin, and it's otherwise too close to tell if one is within that margin. Signs are counted likewise. A percentage is null where the mean size is within the margin. Agreement between methods doesn't show that they're right.", "quantities": [{"quantity": "the relaxation volume with the Fermi level tied to the valence band's edge, in Å³", "methods_and_checks": ["Plane-wave PAW DFT, from supercells' stresses, with each method on its own lattice. Against measurements, and as a share of their mean size, HSE06 missed the volumes of 12 dopants in Si, Ge, GaAs and diamond by 20% on average, the pressure shifts of 16 levels in Si, Ge, GaAs and InP by 19%, and the traceless dipoles of 6 defects in Si and diamond by 26%, with every clear sign right. Most of those levels' shifts are largely the band's own. No other host was checked, and so no oxide or nitride."], "members": [{"member": "Ag on a site of Hf", "HSE06": 6.4, "DD-r²SCAN": 6.2, "r²SCAN": 6.4}, {"member": "Co on a site of Hf", "HSE06": 2.7, "DD-r²SCAN": 2.7, "r²SCAN": 2.4}, {"member": "Cr on a site of Hf", "HSE06": 3.1, "DD-r²SCAN": 3.2, "r²SCAN": 2.7}, {"member": "Cu on a site of Hf", "HSE06": 1.5, "DD-r²SCAN": 1.3, "r²SCAN": 1.1}, {"member": "Fe on a site of Hf", "HSE06": 3.6, "DD-r²SCAN": 3.7, "r²SCAN": 3.4}, {"member": "Ge on a site of Hf", "HSE06": 9.5, "DD-r²SCAN": 9.8, "r²SCAN": 9.6}, {"member": "Mg on a site of Hf", "HSE06": 2.3, "DD-r²SCAN": 2.4, "r²SCAN": 2.3}, {"member": "Mn on a site of Hf", "HSE06": 4.6, "DD-r²SCAN": 4.7, "r²SCAN": 4.4}, {"member": "Sr on a site of Hf", "HSE06": 14.9, "DD-r²SCAN": 15.0, "r²SCAN": 15.2}, {"member": "Ti on a site of Hf", "HSE06": 3.8, "DD-r²SCAN": 4.3, "r²SCAN": 3.2}, {"member": "Zn on a site of Hf", "HSE06": 3.2, "DD-r²SCAN": 3.0, "r²SCAN": 2.9}, {"member": "a vacancy of Hf", "HSE06": 5.6, "DD-r²SCAN": 5.5, "r²SCAN": 5.4}], "agreement": {"margin": 0.7, "all methods": {"on_each_member's_sign": {"agree": 12, "disagree": 0}, "on_each_pair's_order": {"agree": 53, "disagree": 0, "too_close_to_tell": 13}}, "DD-r²SCAN against HSE06": {"on_each_member's_sign": {"agree": 12, "disagree": 0}, "on_each_pair's_order": {"agree": 54, "disagree": 0, "too_close_to_tell": 12}, "mean_difference": 0.05, "mean_absolute_difference_as_percent_of_the_mean_size": 3.3, "mean_absolute_difference_in_changes_between_members_as_percent_of_their_mean_size": 6.1}, "r²SCAN against HSE06": {"on_each_member's_sign": {"agree": 12, "disagree": 0}, "on_each_pair's_order": {"agree": 55, "disagree": 0, "too_close_to_tell": 11}, "mean_difference": -0.183, "mean_absolute_difference_as_percent_of_the_mean_size": 4.9, "mean_absolute_difference_in_changes_between_members_as_percent_of_their_mean_size": 7.5}}}]}